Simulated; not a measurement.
{"formula": "Gd6MgSi2S14", "space_group": "P3", "property": "band gap", "method": {"name": "HSE06, without phonons or spin–orbit coupling", "program": "dft", "known_error": "In our tests on 150 semiconductors to which it gave 1 to 4 eV, HSE06 missed the measured gap by 0.3 eV on average, and was up to about 1 eV too narrow in ionic ones."}, "notes": ["The least direct gap is taken within one spin.", "HSE06 with spin–orbit coupling isn't set up here for magnets.", "The remaining notes are on the crystal's structure and ground state.", "r²SCAN can choose the wrong magnetic order, or give one to a crystal that really has none."], "caution": "The crystal's structure or ground state is in some doubt; see the notes after the results.", "structure": {"cell": {"a": 9.987, "c": 5.664}, "sites": [["Gd", "3d", 0.1264, 0.3571, 0], ["Gd", "3d", 0.3581, 0.2318, 0.5063], ["Mg", "1a", 0, 0, 0.2745], ["Si", "1b", "1/3", "2/3", 0.4108], ["Si", "1c", "2/3", "1/3", 0.9192], ["S", "1b", "1/3", "2/3", 0.7806], ["S", "1c", "2/3", "1/3", 0.2882], ["S", "3d", 0.0872, 0.2488, 0.5174], ["S", "3d", 0.109, 0.5867, 0.2652], ["S", "3d", 0.2489, 0.1594, 0.0347], ["S", "3d", 0.5221, 0.1093, 0.7716]], "relaxed_in": "r²SCAN", "starting_structure": "a guess, made by putting other elements into another crystal's structure, and relaxing or resizing it with learned potentials"}, "values": {"band_gap_eV": 2.94, "gap_type": "between opposite spins", "valence_top_at": "Γ", "conduction_bottom_at": "K", "least_direct_gap_eV": 3.05, "least_direct_gap_at": "M", "band_gap_with_spin_orbit_eV": null}, "ground_state": {"method": "r²SCAN", "program": "dft", "energy_above_hull_meV_per_atom": 0, "band_gap_eV": 2.32, "magnetic_order": "ferrimagnetic", "kind_of_order_is_decided_in_this_method": false}, "notes_on_the_results": {"notes": ["The valence top is in the spin of the negative moments, and the conduction bottom in the other.", "The remaining notes are on the crystal's structure and ground state.", "The magnetic order is undecided, since the lowest states are too close to rank with confidence. Its opposed Gd moments are equal, as in an antiferromagnet, and it counts as ferrimagnetic only because no symmetry relates their sites."]}, "run_times": {"this_property": ["HSE06 single point with band energies (23 atoms, 18 k-points, bands at 7 k-points, spin-polarised): 2.9 min on 16 vCPUs (Intel Xeon)."]}}